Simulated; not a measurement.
{"series": "Interstitials at the basal ⟨a⟩ edge dislocation in Co", "what_changes": "the defect", "about": "These values are gathered from the members' own records, and the series may have further members that aren't given here. A pair of members is compared in the methods that have both. The methods disagree on it if two put it in opposite orders, each by more than any stated margin, and it's otherwise too close to tell if one is within that margin. Signs are counted likewise. A percentage is null where the mean size is within the margin. Agreement between methods doesn't show that they're right.", "quantities": [{"quantity": "the binding energy at the best place found, in eV (positive for attraction)", "methods_and_checks": ["Plane-wave PAW DFT, on periodic arrays of dislocations 1 to 4 nm apart. PBEsol relaxed the structures, or RPBE those of Fe, Co and Ni, and the other methods are single points. This kind of calculation narrowly missed its check against measurements. r²SCAN gave 9 of 13 bindings within a factor of 1.5 (median error 18%), while H in Al, N in Fe, O in Ta and Ag in Al were 36 to 70% too weak. Differences between like cases had 13 of 16 signs right, but a median error of 53%, where 50% was allowed. That covers only the hosts Al, Fe, Ni, Cu, Ag, Ta and W."], "members": [{"member": "H", "note": "Its record lists doubts.", "RPBE": 0.05, "r²SCAN": 0.04}, {"member": "He", "note": "Its record lists doubts."}, {"member": "B", "note": "Its record lists doubts.", "r²SCAN": 0.5}, {"member": "C", "note": "Its record lists doubts."}, {"member": "N", "note": "Its record lists doubts."}, {"member": "O", "note": "Its record lists doubts."}, {"member": "F", "note": "Its record lists doubts."}, {"member": "S", "note": "Its record lists doubts."}, {"member": "Co", "note": "Its record lists doubts."}]}]}